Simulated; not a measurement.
{"series": "Single impacts of Cl at 25 eV on amorphous SiO₂, along the normal, aimed at point 1 of an evenly scattered sequence", "what_changes": "the surface's ending or coverage, and with it the atoms at the aim", "about": "These values are gathered from the members' own records, and the series may have further members that aren't given here. A pair of members is compared in the methods that have both. The methods disagree on it if two put it in opposite orders, each by more than any stated margin, and it's otherwise too close to tell if one is within that margin. Signs are counted likewise. A percentage is null where the mean size is within the margin. Agreement between methods doesn't show that they're right.", "quantities": [{"quantity": "the share of its energy that the projectile takes away, in %", "methods_and_checks": ["Each value is from one trajectory of a neutral atom into a slab at rest, by Born–Oppenheimer dynamics in VASP in the functional that is named. It hasn't been checked against measurements. The periodic cells are small, which can change what leaves and the damage. Such cells were tested against much larger ones with Ar, on a learned potential. Where either cell lost an atom off its top, both lost as many in about 70%. The counts of broken bonds differed by 28% of their mean. Bonds are judged by distance."], "members": [{"member": "a rearranged form of amorphous SiO₂ with F", "note": "In r²SCAN: The Cl hasn't left by the end, when it's 0.9 Å beneath the host's top, with 0.1 eV of kinetic energy. Nothing leaves within 246 fs. The impact reaches the slab's back, so the slab wasn't relaxed. Its own record lists a doubt.", "r²SCAN": 0.0}, {"member": "amorphous SiO₂ with 1.4 free OH per nm²", "note": "In r²SCAN: The Cl hasn't left by the end, when it's 0.2 Å above the host's top, with 0.7 eV of kinetic energy. Knocked out through the back: O. The impact reaches the slab's back, so the slab wasn't relaxed. Its own record lists a doubt.", "r²SCAN": 0.0}]}, {"quantity": "the projectile's greatest depth beneath the top layer of Si atoms, in Å", "methods_and_checks": ["Each value is from one trajectory of a neutral atom into a slab at rest, by Born–Oppenheimer dynamics in VASP in the functional that is named. It hasn't been checked against measurements. That layer's height is the one above which the slab at rest has about one such atom per 30 Å²."], "members": [{"member": "a rearranged form of amorphous SiO₂ with F", "note": "Its highest Si, which is bonded to 3 O and 1 F, lies 1.1 Å above that layer, and its highest atom of any kind 2.3 Å. Its own record lists a doubt.", "r²SCAN": 0.39}, {"member": "amorphous SiO₂ with 1.4 free OH per nm²", "note": "Its highest Si, which is bonded to 4 O, lies 0.7 Å above that layer, and its highest atom of any kind 1.8 Å. Its own record lists a doubt.", "r²SCAN": 0.01}]}, {"quantity": "the greatest kinetic energy of any of the slab's atoms, in eV", "methods_and_checks": ["Each value is from one trajectory of a neutral atom into a slab at rest, by Born–Oppenheimer dynamics in VASP in the functional that is named. It hasn't been checked against measurements."], "members": [{"member": "a rearranged form of amorphous SiO₂ with F", "note": "Its own record lists a doubt.", "r²SCAN": 15.01}, {"member": "amorphous SiO₂ with 1.4 free OH per nm²", "note": "Its own record lists a doubt.", "r²SCAN": 13.01}]}, {"quantity": "the potential energy at the step with the greatest force on the projectile, in eV", "methods_and_checks": ["Single points in VASP on structures from one r²SCAN trajectory for each member, counted from the slab at rest and the projectile far away. All the methods share those structures, and what an impact leaves is partly chance, so their agreement doesn't make a jump between members a trend. No such energy has been checked against a measurement."], "members": [{"member": "a rearranged form of amorphous SiO₂ with F", "note": "Its own record lists a doubt.", "r²SCAN": 8.63, "r²SCAN+rVV10": 8.49, "PBEsol": 7.92, "RPBE": 8.92}, {"member": "amorphous SiO₂ with 1.4 free OH per nm²", "note": "Its own record lists a doubt.", "r²SCAN": 8.51, "r²SCAN+rVV10": 8.38, "PBEsol": 7.7, "RPBE": 8.89}], "agreement": {"margin": 0.2, "all methods": {"on_each_member's_sign": {"agree": 2, "disagree": 0}, "on_each_pair's_order": {"agree": 0, "disagree": 0, "too_close_to_tell": 1}}, "r²SCAN+rVV10 against r²SCAN": {"on_each_member's_sign": {"agree": 2, "disagree": 0}, "on_each_pair's_order": {"agree": 0, "disagree": 0, "too_close_to_tell": 1}, "mean_difference": -0.135, "mean_absolute_difference_as_percent_of_the_mean_size": 1.6, "mean_absolute_difference_in_changes_between_members_as_percent_of_their_mean_size": null}, "PBEsol against r²SCAN": {"on_each_member's_sign": {"agree": 2, "disagree": 0}, "on_each_pair's_order": {"agree": 0, "disagree": 0, "too_close_to_tell": 1}, "mean_difference": -0.76, "mean_absolute_difference_as_percent_of_the_mean_size": 8.9, "mean_absolute_difference_in_changes_between_members_as_percent_of_their_mean_size": null}, "RPBE against r²SCAN": {"on_each_member's_sign": {"agree": 2, "disagree": 0}, "on_each_pair's_order": {"agree": 0, "disagree": 0, "too_close_to_tell": 1}, "mean_difference": 0.335, "mean_absolute_difference_as_percent_of_the_mean_size": 3.9, "mean_absolute_difference_in_changes_between_members_as_percent_of_their_mean_size": null}}}]}